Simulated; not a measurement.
{"reaction": "MoH2Cp2 + Si(OH)(NH2)3 → MoH2(OSi(NH2)3)Cp + CpH", "site": "Si(OH)(NH2)3 stands for a silanol on nitride. The surface is silicon nitride.", "what": "Exchange. It breaks Mo–C and H–O, and makes Mo–O and H–C.", "abbreviations": {"CpH": "cyclopentadiene, C5H6", "Cp": "cyclopentadienyl, C5H5"}, "about": "In area-selective deposition, unwanted growth often starts at a few sites or flaws of the surface that should stay bare. This is one first reaction at such a site, of a precursor, a fragment of one, an inhibitor, a co-reactant or a by-product. The second reactant is a small molecule that stands for one site of a surface, and its other groups only cap the bonds that would go on into the solid. It's free in the gas, so it lacks the solid's stiffness, crowding and neighbouring sites, and a cap that bends round and binds can set a value or a trend. Each molecule is taken as a monomer, though some dimerise, as many of Al's do. The entropies and rates are those of two free molecules, so they don't give a chance of sticking to a surface. The reaction was listed by rule, so the same pair may react faster in another way, and its molecules may never have been made. A complex may be held by a cap, and needn't be the lowest. Formulas show which atoms were joined at the start, and no multiple bonds.", "method": {"program": "PySCF 2.15.1, in Gaussian basis sets with density fitting. Elements beyond Kr have scalar-relativistic core potentials, and lighter ones no relativity.", "search": "The learned potential OrbMol-v2 searched each molecule's shapes, conformers and spins. It sought the path from random guesses with the bonds half made, and by drawing the free molecules together, and followed each saddle down on both sides. Isomers of one complex are taken to interconvert freely.", "structures": "The lowest few forms of each molecule and the lowest path's saddles were relaxed in ωB97X-D3(BJ), in def2-TZVP with def2-SVP on C and H. So were that path's intermediates, and the reactants' complex and the deepest one where the potential binds them by over 34 kJ/mol, in one whole spin. That functional also gave the harmonic vibrations (by finite differences), the dipoles, the Mayer bond orders and the Hirshfeld charges, whose free atoms are spherical, spin-restricted Hartree–Fock ones.", "energies": "Single points on those structures in def2-TZVPD, with no counterpoise correction. ωB97M-V is the main method, and each molecule has the spin that is lowest in it. Open shells are unrestricted, and so is a singlet saddle, pair's complex or molecule with a partly filled d shell, where ωB97X-D3(BJ) finds that lower. Those states were tested for stability only in that functional, from which the others start. The d⁰ molecules of Cr, Ru and Os were tested too, unless a doubt says otherwise, but are taken as open shells only where all four functionals prefer that by 8 kJ/mol or more, since exact exchange favours it. Other singlet molecules are restricted and untested. r²SCAN has no exact exchange, and usually puts barriers too low. Spin–orbit coupling is left out, but for the levels of free O, OH and halogen atoms, which are from separate first-order PBE0 runs in our DFT code.", "thermal_terms": "Ideal gases at 1 bar, of rigid rotors with unscaled harmonic vibrations, each in one conformer. The entropy of modes under about 100 cm⁻¹ is damped by Grimme's formula. All the methods share these terms.", "rates": "Transition-state theory from the free reactants over each saddle, with Eckart's tunnelling. That is in series with their meeting, as hard spheres 5 Å across, and with the products' parting, by detailed balance with such a meeting (or for a single product, with its falling apart at kT/h). They're forward rates, in the limit of high pressure, with any complex in a steady state. An error of 10 kJ/mol changes one eightfold at 300 °C. The shared entropies' error can be tenfold too, and isn't in the spread.", "starts": "The second search also started from saddles that further searches had found on the potential, mostly by starting from the same molecule's at other sites."}, "known_errors": ["Against measurements on small molecules, ωB97M-V missed three of our five marks. Its reaction enthalpies are off by 7 kJ/mol on average (8%) in 27 cases with no transition metal, which passed, and by 20 (24%) in 14 with one, which missed. Its 16 rates of abstraction are off threefold on average, which passed. Its 12 other rates are off twentyfold, and their changes between like cases by 106%, which missed. The worst are its only two of transition metals: Ti(NMe2)4 with NH3 is ten million times too slow, for no known reason, and Fe(CO)4 with H2, which changes spin, 20,000 times too fast. Its 20 activation energies are off by 7 kJ/mol (42%), which missed. In that order CCSD(T), which lacks that Ti case, is off by 6%, 16%, elevenfold, eightfold and 21%. Four more cases have no calculated rate. Nearly all the rates are of silanes and germanes, and none is of Mo, W, Ru, Rh or Ir, nor of an exchange between centres, a silylation, an addition to an oxo or a transfer of O.", "In 47 random cases with a rate, most of them small, a separate search from other random starts gave one over ten times higher in 1 (2%), by 300,000 times, and over ten times lower in 2.", "DFT refines only the potential's lowest saddle for a stage, unless that fails. ", "No site's model was checked against a measurement on a surface. So a small difference between two sites may be chance."], "molecules": {"MoH2Cp2": {"spin": "singlet", "reacting_bonds": ["Mo–C 2.22 Å, order 0.54; summed over that group's 5 donor atoms, 2.41"], "charges_e": ["Mo +0.35"], "dipole_D": 1.38, "symmetry_number": 2}, "Si(OH)(NH2)3": {"spin": "singlet", "reacting_bonds": ["H–O 0.96 Å, order 0.94"], "dipole_D": 1.44, "symmetry_number": 1}, "MoH2(OSi(NH2)3)Cp": {"spin": "singlet", "reacting_bonds": ["Mo–O 1.84 Å, order 0.94"], "charges_e": ["Mo +0.49"], "dipole_D": 0.77, "symmetry_number": 1}, "CpH": {"spin": "singlet", "reacting_bonds": ["H–C 1.11 Å, order 0.92"], "dipole_D": 0.49, "symmetry_number": 2}}, "reaction_enthalpy_at_298_K_kJ_mol": {"ωB97M-V": 131.8, "PW6B95-D3(BJ)": 139.6, "PBE0-D3(BJ)": 138.8, "r²SCAN-D4": 121.7, "range": "17.9 kJ/mol, 13% of their mean size", "signs": "agree"}, "of_which_zero_point_kJ_mol": -6.1, "reaction_entropy_at_298_K_J_mol_K": 13.4, "ωB97M-V_reaction_free_energy_at_1_bar_kJ_mol": {"100 °C": 127.5, "200 °C": 127.3, "300 °C": 127.3, "400 °C": 127.6}, "paths": [{"whole_spin": "singlet", "tries": 202, "path": "The lowest that one search found. A lower one may exist.", "another_search": "Those tries were in two searches, and the other's path is 1.4 powers of ten slower at 300 °C in ωB97M-V.", "stages": [{"saddle_between": "the reactants' complex and the products' complex, by descents on the potential, whose saddle is like this one", "imaginary_mode_cm-1": "1338i", "enthalpy_over_the_free_reactants_at_298_K_kJ_mol": {"ωB97M-V": 152.9, "PW6B95-D3(BJ)": 150.7, "PBE0-D3(BJ)": 144.6, "r²SCAN-D4": 129.5, "range": "23.4 kJ/mol, 16% of their mean size", "signs": "agree"}, "of_which_zero_point_kJ_mol": -7.0, "entropy_at_298_K_J_mol_K": -195.0, "parting": ["Mo–C 2.77 Å, order 0.30; summed over that group's 5 donor atoms, 0.58", "H–O 1.23 Å, order 0.39"], "forming": ["Mo–O 2.13 Å, order 0.48", "H–C 1.40 Å, order 0.48"], "other_bonds_between_the_two": ["Mo–N 2.31 Å, order 0.40"], "charge_on_the_first_reactants_atoms_e": -0.08, "structure_Å": "Mo 0.00 0.00 0.00; C 2.16 1.46 3.07; H 2.90 1.14 3.80; C 2.47 1.91 1.72; H 3.45 2.29 1.41; C 1.22 2.30 1.12; H 1.11 2.83 0.18; C 0.19 1.92 1.99; H -0.87 2.17 1.88; C 0.79 1.42 3.21; H 0.24 1.09 4.10; C -1.01 0.92 -1.88; H -0.48 1.40 -2.70; C -1.35 -0.45 -1.78; H -1.13 -1.21 -2.53; C -2.03 -0.66 -0.54; H -2.45 -1.61 -0.21; C -2.11 0.60 0.14; H -2.61 0.80 1.08; C -1.45 1.57 -0.69; H -1.31 2.62 -0.46; H 0.38 -1.44 -0.77; H 1.06 0.66 -1.11; N -0.19 -1.32 1.88; H -0.43 -0.76 2.69; H -0.82 -2.10 1.81; Si 1.53 -1.73 1.74; N 1.80 -3.20 0.93; H 1.86 -4.08 1.41; H 1.71 -3.27 -0.06; N 2.24 -1.90 3.28; H 2.13 -1.16 3.95; H 3.16 -2.31 3.35; O 1.92 -0.46 0.79; H 2.35 0.61 1.22"}], "lowest_complexes_found": [{"what": "the reactants' complex", "enthalpy_over_the_free_reactants_at_298_K_kJ_mol": {"ωB97M-V": -36.9, "PW6B95-D3(BJ)": -35.7, "PBE0-D3(BJ)": -38.4, "r²SCAN-D4": -36.4, "range": "2.7 kJ/mol, 7% of their mean size", "signs": "agree"}, "entropy_at_298_K_J_mol_K": -170.6, "parting": ["Mo–C 2.23 Å, order 0.54; summed over that group's 5 donor atoms, 2.46", "H–O 0.97 Å, order 0.87"], "forming": ["Mo–O 3.67 Å, order 0.00", "H–C 2.70 Å, order 0.00"], "charge_on_the_first_reactants_atoms_e": 0.06}]}], "rates": {"°C": [100, 200, 300, 400], "log10_rate_constant_cm3_per_molecule_and_s": {"ωB97M-V": [-37.6, -33.1, -30.2, -28.1], "PW6B95-D3(BJ)": [-37.4, -32.9, -30.0, -27.9], "PBE0-D3(BJ)": [-36.6, -32.3, -29.5, -27.5], "r²SCAN-D4": [-34.4, -30.6, -28.1, -26.3], "range": [3.2, 2.5, 2.1, 1.8]}, "ωB97M-V_log10_chance_per_collision": [-28.0, -23.6, -20.7, -18.7], "ωB97M-V_limited_at_300_°C_by": "a saddle", "ωB97M-V_tunnelling_factor_at_the_highest_saddle": [3.1, 2.0, 1.6, 1.4]}, "doubts": ["Some of these results are doubtful; see the notes after them."], "notes_on_the_results": {"doubts": ["The highest saddle is also held by another of the model's groups (Mo–N 2.31 Å, order 0.40). Unless that is a neighbouring group of the site itself, a surface may not offer it, so the saddle may lie too low.", "On the potential the singlet saddle's descent towards the reactants stops in a strained form, about 124 kJ/mol over them. The way between the two wasn't sought, so the barrier may be higher."]}, "run_times": ["search over shapes, conformers and spins, with the learned potential OrbMol-v2, 4 runs (11 to 24 atoms): 20 to 240 s each on 4 vCPUs (AMD EPYC, Intel Xeon).", "ωB97X-D3(BJ) relaxations and vibrations, and single points in four functionals, in PySCF, 2 runs (12 to 23 atoms): 212 to 2,501 s each on 8 vCPUs (AMD EPYC).", "ωB97X-D3(BJ) relaxations and vibrations, and single points in four functionals, in PySCF (24 atoms): 6,620 s on 16 vCPUs (AMD EPYC).", "ωB97X-D3(BJ) relaxations and vibrations, and single points in four functionals, in PySCF (11 atoms): 154 s on 4 vCPUs (AMD EPYC).", "search for a reaction's path, with the learned potential OrbMol-v2, 2 runs (35 atoms): 1,549 to 1,977 s each on 16 vCPUs (AMD EPYC, Intel Xeon).", "ωB97X-D3(BJ) saddle search and vibrations, and single points in four functionals, in PySCF, 2 runs (35 atoms): 4,719 to 5,232 s each on 32 vCPUs (AMD EPYC, Intel Xeon).", "ωB97X-D3(BJ) relaxation of a complex, its vibrations, and single points in four functionals, in PySCF, 2 runs (35 atoms): 3,834 to 7,255 s each on 32 vCPUs (AMD EPYC).", "search for forms with a further donor on the metal, with the learned potential OrbMol-v2 (24 atoms): 52 s on 8 vCPUs (AMD EPYC)."]}